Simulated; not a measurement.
{"material": "perovskite BaTiO₃ with 2 La for Ba and 2 Ga for Ti in 8 formula units, with its cations in a quasi-random order, stress-free", "wanted": "its energy against competing phases", "series": ["perovskite ATiO₃ with 2 La for A and 2 Ga for Ti in 8 formula units, with its cations in a quasi-random order, stress-free: A changes", "perovskite BaTiO₃ with 2 La for Ba and 2 M for Ti in 8 formula units, with its cations in a quasi-random order, stress-free: M changes", "perovskite BaTiO₃ with 2 La for Ba in 8 formula units, made neutral, with its cations in a quasi-random order, stress-free: what makes it neutral changes", "perovskite BaTiO₃ with n times 1 La for Ba and 1 Ga for Ti, with its cations in a quasi-random order, stress-free: the share changes"], "method": "Plane-wave PAW DFT in VASP 6.6.1 (a patched build, r10), at 0 K and without spin, in a neutral periodic cell, Ba₆La₂Ti₆Ga₂O₂₄. It has a cutoff of 600 eV, mostly the GW potentials, a correction for Pulay stress, and 8 k-points, moved a quarter of a step off Γ. Its cations' order is the one in that cell whose pair correlations are nearest to a random alloy's. The learned potential PET-MAD searched for distortions from 34 shaken starts, and PBEsol relaxed its lowest minimum. As the cell repeats, its added La and Ga atoms form endless rows of sites under 4 Å apart. Each functional relaxed the atoms and the lattice itself, and went on downhill wherever a vibration at Γ was unstable, alone or with a strain, whose stiffness was taken from the learned potential. So only distortions with this cell's period were tried. Each other phase has its own search and relaxations, in a cell and on a k-mesh of its own. HSE06's energies are for the r²SCAN+rVV10 structures, as PBEsol's on a fine k-mesh plus the hybrid's change from it on a coarse one.", "definitions": "A formula unit is that of the undoped host, BaTiO₃, with its share of any added or missing atoms. Energies have no zero-point or thermal part, and no surfaces. A cell's framework is the bonds of the cations on Ti's sites, up to 1.3 times each one's mean length. The cell counts as its phase while it keeps most of the ideal framework's bonds, gains few others, and keeps roughly its shape, so it may be tilted, distorted, or rebuilt around a dopant. Coordinations are Hoppe's effective ones. Other compounds of these elements, which weren't tried, may lie lower.", "known_errors": ["These energies have no check against measurements for such oxides.", "In four cases, finer k-meshes moved these energies by up to 1.5 meV per formula unit (6% of that difference), and HSE06's by up to 4 meV (1% of that one).", "A doped cell is one arrangement, and not an average over them. So the arrangement, and the cell's shape, can decide the sign of a change, and of a trend with the share.", "The learned potential slightly favours polar forms. Of the first 135 cells that were searched again from another seed, two ended lower, by 1 and 4 meV per formula unit. "], "a_formula_unit_could_split_into": {"perovskite BaTiO₃": 0.75, "perovskite LaGaO₃": 0.25}, "its energy over the compounds into which it could split, in meV per formula unit": {"r²SCAN+rVV10": 24.4, "PBEsol": 27.8, "LDA": 16.0, "HSE06": 30.3, "methods_agree_on_the_sign": "yes"}, "each_phase_in_r²SCAN+rVV10": {"perovskite": {"space_group": "Cm", "a_b_c_A": [3.954, 3.971, 3.971], "volume_per_formula_unit_A3": 62.36, "mean_bond_A_and_coordination": {"La": [2.7, 11.3], "Ba": [2.827, 11.9], "Ti": [1.96, 5.7], "Ga": [2.012, 6.0]}, "framework's_bonds": {"ideal": 48, "lost": 0, "new": 0}, "largest_shift_from_an_ideal_site_A": 0.17, "HSE06_gap_eV": 3.61}, "perovskite BaTiO₃": {"space_group": "R3m", "a_b_c_A": [4.005, 4.005, 4.007], "volume_per_formula_unit_A3": 64.27, "mean_bond_A_and_coordination": {"Ba": [2.829, 11.9], "Ti": [1.952, 5.1]}, "framework's_bonds": {"ideal": 24, "lost": 0, "new": 0}, "largest_shift_from_an_ideal_site_A": 0.19, "HSE06_gap_eV": 3.87}, "perovskite LaGaO₃": {"space_group": "Pnma", "a_b_c_A": [3.891, 3.891, 3.883], "volume_per_formula_unit_A3": 58.8, "mean_bond_A_and_coordination": {"La": [2.592, 8.6], "Ga": [1.977, 6.0]}, "framework's_bonds": {"ideal": 24, "lost": 0, "new": 0}, "largest_shift_from_an_ideal_site_A": 0.39, "HSE06_gap_eV": 5.5}}, "run_times": ["a search with the learned potential PET-MAD, 3 runs (20 to 40 atoms): 81 to 266 s each on 16 vCPUs (AMD EPYC).", "PBEsol relaxation in VASP, 2 runs (40 atoms): 440 to 516 s each on 32 vCPUs (AMD EPYC, Intel Xeon).", "PBEsol forces on displaced atoms in VASP, 4 runs (40 atoms): 1,712 to 2,296 s each on 32 vCPUs (AMD EPYC, Intel Xeon).", "r²SCAN+rVV10 relaxation in VASP, 2 runs (40 atoms): 1,214 to 2,735 s each on 32 vCPUs (AMD EPYC).", "PBEsol permittivity and Born charges by perturbation theory in VASP, 2 runs (40 atoms): 2,660 to 2,903 s each on 32 vCPUs (AMD EPYC).", "r²SCAN+rVV10 forces on displaced atoms in VASP, 3 runs (40 atoms): 1,156 to 1,522 s each on 32 vCPUs (AMD EPYC, Intel Xeon).", "r²SCAN+rVV10 forces on a crystal that slides across the grid in VASP, 3 runs (20 to 40 atoms): 327 to 1,042 s each on 16 vCPUs (AMD EPYC, Intel Xeon).", "r²SCAN+rVV10 relaxation under constant forces in VASP, 5 runs (40 atoms): 1,282 to 2,427 s each on 32 vCPUs (AMD EPYC, Intel Xeon).", "r²SCAN+rVV10 levels on a fine mesh in VASP (40 atoms): 1,327 s on 32 vCPUs (Intel Xeon).", "PBEsol relaxation under constant forces in VASP, 2 runs (40 atoms): 996 to 1,281 s each on 32 vCPUs (AMD EPYC).", "PBEsol levels on a fine mesh in VASP, 2 runs (40 atoms): 499 to 558 s each on 32 vCPUs (AMD EPYC, Intel Xeon).", "LDA relaxation in VASP (40 atoms): 1,082 s on 32 vCPUs (AMD EPYC).", "LDA forces on displaced atoms in VASP, 2 runs (40 atoms): 983 to 1,533 s each on 32 vCPUs (AMD EPYC, Intel Xeon).", "LDA permittivity and Born charges by perturbation theory in VASP (40 atoms): 3,724 s on 32 vCPUs (AMD EPYC).", "LDA relaxation under constant forces in VASP, 2 runs (40 atoms): 695 to 774 s each on 32 vCPUs (AMD EPYC, Intel Xeon).", "LDA levels on a fine mesh in VASP (40 atoms): 401 s on 32 vCPUs (Intel Xeon).", "HSE06 single point in VASP, 3 runs (20 to 40 atoms): 410 to 1,196 s each on 32 vCPUs (AMD EPYC).", "dielectric-dependent hybrid single point in VASP (40 atoms): 1,025 s on 32 vCPUs (AMD EPYC).", "PBEsol relaxation in VASP, 7 runs (20 atoms): 166 to 456 s each on 16 vCPUs (AMD EPYC, Intel Xeon).", "PBEsol forces on displaced atoms in VASP, 4 runs (20 atoms): 699 to 845 s each on 16 vCPUs (AMD EPYC).", "r²SCAN+rVV10 relaxation in VASP, 2 runs (20 atoms): 628 to 1,291 s each on 16 vCPUs (AMD EPYC).", "PBEsol permittivity and Born charges by perturbation theory in VASP, 2 runs (20 atoms): 640 to 1,120 s each on 16 vCPUs (AMD EPYC, Intel Xeon).", "r²SCAN+rVV10 forces on displaced atoms in VASP, 5 runs (20 atoms): 716 to 1,835 s each on 16 vCPUs (AMD EPYC).", "LDA relaxation in VASP, 2 runs (20 atoms): 128 to 174 s each on 16 vCPUs (AMD EPYC, Intel Xeon).", "LDA forces on displaced atoms in VASP, 3 runs (20 atoms): 175 to 547 s each on 16 vCPUs (AMD EPYC, Intel Xeon).", "PBEsol levels on a fine mesh in VASP, 2 runs (20 atoms): 291 to 323 s each on 16 vCPUs (AMD EPYC)."]}